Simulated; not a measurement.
{"material": "P6₃/mmc AuSn(10-10) on C2/m MgMoO₄(110)", "family": "metals on semiconductors and insulators", "design": {"substrate": "MgMoO4", "film": "AuSn", "fit": 1}, "method": "One abrupt interface between two stoichiometric slabs in vacuum, at 0 K, with the film strained to the substrate. Indices are on the axes of each space group's standard setting. Each crystal was relaxed beforehand in r²SCAN+rVV10 in VASP. The learned potential PET-MAD ranked its faces and endings, and with D3 chose the arrangement, and but for magnetic metals and some other magnets set the film's thinning and inner displacements and each slab's far face, which DFT holds as they are. r²SCAN+rVV10 in our DFT code (PAW, 480 eV, dipole correction) relaxed up to 6 Å on each side of the interface, and the same atoms of each slab alone, for up to three pairs of endings. The values are those of the pair with the highest work of separation less the cost of its two cuts, which is the potential's less what the bare slabs gain in DFT. Band edges are those of the unstrained bulk crystals in HSE06, plus any spin–orbit shift from r²SCAN in VASP, lined up by the atoms' potentials in each slab's middle, and followed to the interface along any field there.", "check_against_measurements": {"summary": "The barriers were compared with published measurements on 249 pairs, whatever face was measured and with a pair's two barriers related by its measured gap, and were 0.45 eV off for electrons and 0.53 for holes (root mean square), with the largest misses on wide gaps. Their differences between two substrates under one metal beat predicting none, though for electrons only narrowly without the gaps of over 5 eV, but those between two metals on one substrate didn't: they were 0.44 eV off against 0.38, though 70% of those measured at 0.2 eV or more had the right sign. The works were compared with those of 62 pairs, mostly from liquid drops on ceramics or glass and then raised by 28% (the median by which the solid metals' calculated surface energies exceed their liquids' measured surface tensions), and were 0.76 J/m² too high on average, most of all on nitrides, SiC and diamond, and their differences were worse than predicting none (1.04 against 0.54 J/m²). The dipole is unchecked. Where two metals' barriers were calculated to differ by 0.65 eV or more, the measured difference was typically a third of that, so a ranking of metals is the calculation's, and may not hold in real contacts. The 25 electron barriers that were calculated at 0.6 eV or less, with 1.5 eV or more for holes, were 0.5 eV too low on average. About a fifth of the library was added after this comparison: most of its magnets, ordered alloys and semimetals, every crystal of over 24 atoms, and those with Pr, Nd or a noble gas. Eleven electron barriers with those metals, seven of them Cr's, were then 0.77 eV off, or 0.43 without Cr on BN, which was 2.2 eV too low. Three more were stopped unfinished.", "properties": {"electron barrier": {"bar": "missed, with an error in a change of substrate of 0.63 eV, against a bar of 0.40 and 1.31 for predicting no change", "least_change_taken_as_resolved": "0.65 eV"}, "hole barrier": {"bar": "missed, with an error in a change of substrate of 0.80 eV, against a bar of 0.40 and 1.71 for predicting no change", "least_change_taken_as_resolved": "0.8 eV"}}, "failed": {"a barrier's change between two metals on one substrate": "an error of 0.44 eV, against a bar of 0.40 and 0.38 for predicting no change", "work of separation": "an error in a change of 1.04 J/m², against a bar of 0.45 and 0.54 for predicting no change"}}, "known_limit": "Against measurements of liquid metals on crystals with a gap, this method's works of separation did worse than predicting no change. They are those of ideal, clean faces, and can be many times the measured ones, above all on diamond, SiC and nitrides.", "warnings": ["Nothing tests how far the two crystals would react in time, or whether this interface could be grown. Other faces, endings or oxygen contents can give very different values."], "substrate": {"formula": "MgMoO4", "space_group": "C2/m", "lattice_lengths_A": [10.24, 9.211, 7.018], "face": "(110)", "cells_in_the_ending": 1, "outer_planes_before_relaxing": "O₂, Mg₂O₄ at 0.6 Å, Mo₂ at 1.0 Å, O₃ at 2.6 Å", "on_the_relaxed_bare_face": "each element's outermost atom lies at a depth of 0.0 Å for O, 0.5 Å for Mg and 0.8 Å for Mo", "hse06_gap_eV": 5.12, "r2scan_rvv10_gap_without_spin_orbit_coupling_eV": 4.03, "spin_orbit_coupling_included": true, "bare_ionisation_energy_eV": 7.97, "bare_electron_affinity_eV": 2.86}, "film": {"formula": "AuSn", "space_group": "P6_3/mmc", "lattice_lengths_A": [4.334, 4.334, 5.586], "face": "(10-10)", "cells_in_the_ending": 1, "outer_planes_before_relaxing": "Sn, Au₂ at 1.3 Å, Sn at 2.5 Å", "on_the_relaxed_bare_face": "each element's outermost atom lies at a depth of 0.0 Å for Sn and 1.2 Å for Au", "note": "The lattice lengths are the unstrained crystal's, and the bare levels the strained film's.", "bare_work_function_eV": 4.34}, "fit": "2 cells of AuSn(10-10) on 1 of MgMoO₄(110), with [1-213] along [1-10], in 47.1 Å² and 104 atoms; the film is strained by +0.4% and −3.0% in the plane and +1.5% along its normal", "values": {"electron_barrier_eV": 0.94, "hole_barrier_eV": 4.17, "work_of_separation_J_per_m2": 0.3, "shortest_distance_across_A": 2.36, "interface_dipole_eV": 0.54}, "standard_errors": {}, "definitions": {"electron_barrier_eV": "The substrate's conduction edge less the Fermi level.", "hole_barrier_eV": "The Fermi level less the substrate's valence edge.", "work_of_separation_J_per_m2": "The energy to part the interface into two relaxed slabs, with the film still strained.", "shortest_distance_across_A": "The shortest distance between an atom of the substrate and one of the film.", "interface_dipole_eV": "How far joining raises the film's levels against the substrate's, from where a common vacuum level puts them."}, "search": ["the learned potential PET-MAD, with D3's dispersion, relaxed 32 placings, and has a work of separation of 0.42 J/m² for this one", "MgMoO₄ ends, before relaxing and in one cell of its face, in O₂, Mg₂O₄ at 0.6 Å, Mo₂ at 1.0 Å, O₃ at 2.6 Å", "AuSn ends, before relaxing and in one cell of its face, in Sn, Au₂ at 1.3 Å, Sn at 2.5 Å"], "other_endings": [], "bonding": "shortest distance across 2.36 Å (Sn–O, the film's atom first); contacts within 1.17 times their covalent radii and 0.7 Å of both atoms' shortest: Sn–O 2.1 per nm² at 2.36 Å, Sn–Mg 2.1 per nm² at 3.18 Å", "structure": {"cell_A": [[6.887, 0.0, 0.0], [1.559, 6.843, 0.0], [0.0, 0.0, 48.0]], "symbols": "O O Mg O O Mg O O Mo Mo O O O O Mo Mo O O Mg O O Mg O O O O Mg O O Mg O O Mo Mo O O O O Mo Mo O O Mg O O Mg O O O O Mg O O Mg O O Mo Mo O O O O Mo Mo O O Mg O O Mg O O Sn Au Au Sn Sn Au Au Sn Sn Au Au Sn Sn Au Au Sn Sn Au Au Sn Sn Au Au Sn Sn Au Au Sn Sn Au Au Sn", "substrate_atoms": 72, "positions_from_the_learned_potential_A": [[5.51, 4.83, 6.8], [7.19, 2.54, 7.06], [5.14, 2.88, 7.26], [5.16, 0.81, 7.03], [1.42, 5.37, 7.24], [0.32, 0.49, 7.43], [3.13, 3.11, 7.23], [2.33, 0.21, 7.3], [5.49, 6.41, 7.58], [1.56, 3.68, 7.73], [5.0, 3.07, 9.23], [5.79, 6.16, 9.29], [0.62, 0.65, 9.39], [1.35, 3.63, 9.47], [4.76, 2.99, 10.95], [0.88, 0.25, 11.06], [4.0, 6.38, 11.3], [3.18, 3.53, 11.41], [6.02, 6.2, 11.33], [4.91, 1.32, 11.44], [8.08, 5.84, 11.42], [1.2, 3.79, 11.5], [5.99, 4.11, 11.76], [0.89, 1.81, 11.96], [6.2, 6.26, 13.43], [1.11, 3.97, 13.63], [5.89, 4.29, 13.89], [5.9, 2.24, 14.0], [2.18, 6.76, 14.03], [1.08, 1.88, 14.04], [3.9, 4.51, 14.09], [3.11, 1.67, 14.12], [4.68, 0.96, 14.36], [2.31, 5.07, 14.5], [5.86, 4.52, 15.89], [4.94, 0.56, 16.04], [1.33, 2.08, 16.06], [1.97, 4.96, 16.2], [5.52, 4.41, 17.59], [1.59, 1.67, 17.73], [3.16, 0.96, 17.97], [3.92, 4.96, 18.0], [5.19, 0.75, 18.05], [5.64, 2.72, 18.06], [0.36, 0.39, 18.09], [1.93, 5.19, 18.2], [6.71, 5.51, 18.46], [1.62, 3.22, 18.66], [5.37, 0.82, 20.14], [1.84, 5.37, 20.34], [6.62, 5.68, 20.57], [6.62, 3.64, 20.69], [1.32, 1.32, 20.78], [1.8, 3.28, 20.73], [4.64, 5.97, 20.62], [3.82, 3.07, 20.91], [5.41, 2.36, 21.06], [3.07, 6.46, 21.16], [6.38, 5.82, 22.62], [5.73, 1.91, 22.71], [1.96, 3.43, 22.85], [2.91, 6.28, 22.89], [6.3, 5.73, 24.35], [2.31, 3.07, 24.51], [3.92, 2.42, 24.65], [4.76, 6.27, 24.98], [5.97, 2.1, 24.65], [6.56, 4.03, 24.81], [1.16, 1.76, 25.01], [2.76, 6.56, 24.84], [6.03, 0.02, 24.96], [2.38, 4.62, 25.49], [1.65, 1.29, 41.2], [6.15, 2.14, 40.01], [1.38, 3.87, 40.01], [7.99, 6.43, 38.85], [7.2, 3.02, 37.49], [0.59, 0.45, 36.29], [2.7, 2.16, 36.29], [2.42, 4.73, 35.01], [1.64, 1.31, 33.77], [6.16, 2.16, 32.51], [1.36, 3.89, 32.5], [7.98, 6.45, 31.26], [7.19, 3.0, 29.94], [0.61, 0.46, 28.69], [2.71, 2.13, 28.73], [2.42, 4.7, 27.74], [5.87, 4.71, 41.2], [3.49, 5.56, 40.01], [4.04, 0.45, 40.01], [3.76, 3.01, 38.85], [4.54, 6.44, 37.49], [4.81, 3.87, 36.29], [6.92, 5.58, 36.29], [5.09, 1.3, 35.01], [5.87, 4.73, 33.77], [3.48, 5.59, 32.51], [4.03, 0.45, 32.51], [3.76, 3.01, 31.31], [4.58, 6.5, 29.96], [4.83, 3.9, 28.82], [6.89, 5.62, 28.69], [5.11, 1.37, 27.62]], "relaxed_positions_A": [[5.51, 4.83, 6.8], [7.19, 2.54, 7.06], [5.14, 2.88, 7.26], [5.16, 0.81, 7.03], [1.42, 5.37, 7.24], [0.32, 0.49, 7.43], [3.13, 3.11, 7.23], [2.33, 0.21, 7.3], [5.49, 6.41, 7.58], [1.56, 3.68, 7.73], [5.0, 3.07, 9.23], [5.79, 6.16, 9.29], [0.62, 0.65, 9.39], [1.35, 3.63, 9.47], [4.76, 2.99, 10.95], [0.88, 0.25, 11.06], [4.0, 6.38, 11.3], [3.18, 3.53, 11.41], [6.02, 6.2, 11.33], [4.91, 1.32, 11.44], [8.08, 5.84, 11.42], [1.2, 3.79, 11.5], [5.99, 4.11, 11.76], [0.89, 1.81, 11.96], [6.2, 6.26, 13.43], [1.11, 3.97, 13.63], [5.89, 4.29, 13.89], [5.9, 2.24, 14.0], [2.18, 6.76, 14.03], [1.08, 1.88, 14.04], [3.9, 4.51, 14.09], [3.11, 1.67, 14.12], [4.68, 0.96, 14.36], [2.31, 5.07, 14.5], [5.86, 4.52, 15.89], [4.94, 0.56, 16.04], [1.33, 2.08, 16.06], [1.97, 4.96, 16.2], [5.52, 4.41, 17.59], [1.59, 1.67, 17.73], [3.16, 0.96, 17.97], [3.92, 4.96, 18.0], [5.19, 0.75, 18.05], [5.64, 2.72, 18.06], [0.36, 0.39, 18.09], [1.93, 5.19, 18.2], [6.71, 5.51, 18.46], [1.62, 3.22, 18.66], [5.37, 0.82, 20.14], [1.84, 5.37, 20.34], [6.62, 5.68, 20.6], [6.62, 3.63, 20.67], [1.34, 1.3, 20.73], [1.8, 3.27, 20.76], [4.63, 5.94, 20.6], [3.83, 3.06, 20.93], [5.42, 2.36, 21.07], [3.08, 6.46, 21.15], [6.38, 5.84, 22.61], [5.78, 1.91, 22.71], [1.89, 3.42, 22.8], [2.92, 6.29, 22.88], [6.29, 5.73, 24.35], [2.28, 3.06, 24.46], [3.89, 2.4, 24.57], [4.76, 6.3, 24.97], [5.94, 2.09, 24.69], [6.52, 4.03, 24.8], [1.14, 1.76, 25.01], [2.77, 6.56, 24.85], [6.03, -0.01, 24.96], [2.37, 4.6, 25.42], [1.66, 1.33, 41.28], [6.16, 2.18, 40.09], [1.39, 3.91, 40.09], [8.0, 6.47, 38.93], [7.21, 3.06, 37.57], [0.6, 0.49, 36.37], [2.71, 2.2, 36.37], [2.44, 4.77, 35.09], [1.65, 1.35, 33.85], [6.16, 2.21, 32.59], [1.37, 3.93, 32.6], [8.0, 6.5, 31.31], [7.18, 3.09, 30.03], [0.56, 0.57, 28.79], [2.69, 2.21, 28.83], [2.4, 4.79, 27.78], [5.88, 4.75, 41.28], [3.5, 5.6, 40.09], [4.05, 0.49, 40.09], [3.77, 3.05, 38.93], [4.55, 6.48, 37.57], [4.82, 3.91, 36.37], [6.93, 5.63, 36.37], [5.1, 1.34, 35.09], [5.88, 4.77, 33.85], [3.49, 5.62, 32.61], [4.05, 0.48, 32.59], [3.75, 3.04, 31.35], [4.53, 6.55, 30.05], [4.8, 3.97, 28.9], [6.88, 5.68, 28.85], [5.07, 1.43, 27.67]], "largest_force_eV_per_A": 0.039}, "run_times": ["structure search with the learned potential PET-MAD and D3 (104 atoms): 202 s on 16 vCPUs (AMD EPYC).", "r²SCAN+rVV10 potentials and edges of a bulk crystal in our DFT code (24 atoms): 17 s on 16 vCPUs (Intel Xeon).", "HSE06 band edges of a bulk crystal in our DFT code (24 atoms): 19 s on 60 vCPUs (AMD EPYC).", "r²SCAN+rVV10 relaxation of a slab in our DFT code, 3 runs (32 to 104 atoms): 45 to 927 s each on 16 vCPUs (AMD EPYC, Intel Xeon).", "r²SCAN+rVV10 single point of a slab in our DFT code, 3 runs (32 to 104 atoms): 66 to 384 s each on 16 vCPUs (AMD EPYC, Intel Xeon)."]}